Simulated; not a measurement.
{"material": "P-4m2 InGaAs₂(100) [zincblende (110)] on Fd-3m MgRh₂O₄(110)", "family": "junctions of semiconductors and insulators", "design": {"substrate": "MgRh2O4", "film": "InGaAs2", "fit": 1}, "method": "One abrupt interface between two stoichiometric slabs in vacuum, at 0 K, with the film strained to the substrate. Indices are on the axes of each space group's standard setting. Each crystal was relaxed beforehand in r²SCAN+rVV10 in VASP. The learned potential PET-MAD ranked its faces and endings, and with D3 chose the arrangement, and but for magnetic metals and some other magnets set the film's thinning and inner displacements and each slab's far face, which DFT holds as they are. r²SCAN+rVV10 in our DFT code (PAW, 480 eV, dipole correction) relaxed up to 6 Å on each side of the interface, and the same atoms of each slab alone, for up to three pairs of endings. The values are those of the pair with the highest work of separation less the cost of its two cuts, which is the potential's less what the bare slabs gain in DFT. Band edges are those of the unstrained bulk crystals in HSE06, plus any spin–orbit shift from r²SCAN in VASP, lined up by the atoms' potentials in each slab's middle, and followed to the interface along any field there.", "check_against_measurements": {"summary": "The valence offsets were compared with published measurements on 103 pairs, whatever face was measured, and the conduction offsets on 40, many of them derived from measured gaps. They were 0.91 and 0.93 eV off (root mean square). Half of the valence offsets were within 0.38 eV, but 19 missed by over 1 eV, and the worst by 3.9 eV. Sorted afterwards, those with a face that is said to be made neutral by a partly filled plane, or with a warning of a field, did no better than predicting no change, and those with a gap of over 6 eV were about 1.2 eV off. The work and the dipole are unchecked. About a fifth of the library was added after this comparison: most of its magnets, ordered alloys and semimetals, every crystal of over 24 atoms, and those with Pr, Nd or a noble gas.", "properties": {"valence offset": {"bar": "missed, with a mean error in a change of 0.92 eV, against a bar of 0.35 and 1.76 for predicting no change", "least_change_taken_as_resolved": "0.95 eV"}, "conduction offset": {"bar": "missed, with a mean error in a change of 0.70 eV, against a bar of 0.35 and 1.42 for predicting no change", "least_change_taken_as_resolved": "0.95 eV"}}}, "known_limit": "Our DFT code often warns that a k-mesh, which is shifted off Γ, lacks the crystal's symmetry. For 107 bulk crystals with that warning, the HSE06 gaps were within 0.1 eV of VASP's. Its effect on the slabs is untested.", "warnings": ["Under this face, InGaAs₂'s ordered cell has planes with unlike shares of In and Ga, where a random alloy's are alike. So its bare levels and the values belong to this ordering and ending, and needn't be the alloy's.", "InGaAs₂ is a small ordered cell, which stands for a crystal whose mixed atoms are usually disordered. Its gap and band edges may differ from a random one's by a few tenths of an eV.", "Nothing tests how far the two crystals would react in time, or whether this interface could be grown. Other faces, endings or oxygen contents can give very different values."], "caution": "Some of these results are doubtful; see the notes after them.", "substrate": {"formula": "MgRh2O4", "space_group": "Fd-3m", "lattice_lengths_A": [8.526, 8.526, 8.526], "face": "(110)", "cells_in_the_ending": 1, "outer_planes_before_relaxing": "RhO₂, Mg₂Rh₂O₄ at 1.6 Å (the cut goes through a plane of Rh₂O₄, and leaves it partly filled, with RhO₂)", "on_the_relaxed_bare_face": "each element's outermost atom lies at a depth of 0.0 Å for O, 0.0 Å for Rh and 1.2 Å for Mg", "hse06_gap_eV": 3.12, "r2scan_rvv10_gap_without_spin_orbit_coupling_eV": 1.57, "spin_orbit_coupling_included": true, "bare_ionisation_energy_eV": 6.23, "bare_electron_affinity_eV": 3.12}, "film": {"formula": "InGaAs2", "space_group": "P-4m2", "lattice_lengths_A": [4.129, 4.129, 5.929], "face": "(100)", "cells_in_the_ending": 1, "outer_planes_before_relaxing": "GaAs, InAs at 2.1 Å", "on_the_relaxed_bare_face": "each element's outermost atom lies at a depth of 0.0 Å for As, 0.8 Å for Ga and 2.2 Å for In", "note": "The lattice lengths are the unstrained crystal's, and the bare levels the strained film's.", "hse06_gap_eV": 0.56, "r2scan_rvv10_gap_without_spin_orbit_coupling_eV": 0.33, "spin_orbit_coupling_included": true, "bare_ionisation_energy_eV": 5.24, "bare_electron_affinity_eV": 4.68}, "fit": "2 cells of InGaAs₂(100) on 1 of MgRh₂O₄(110), with [001] along [1-10], in 51.4 Å² and 160 atoms; the film is strained by +3.3% and +1.7% in the plane and −1.2% along its normal", "values": {"valence_offset_eV": 1.36, "conduction_offset_eV": -1.2, "work_of_separation_J_per_m2": 2.15, "shortest_distance_across_A": 1.85, "interface_dipole_eV": 0.36, "alignment": "straddling (type I), with the lower conduction edge in InGaAs₂ and the higher valence edge in InGaAs₂"}, "standard_errors": {}, "definitions": {"valence_offset_eV": "The film's valence edge less the substrate's.", "conduction_offset_eV": "The film's conduction edge less the substrate's.", "work_of_separation_J_per_m2": "The energy to part the interface into two relaxed slabs, with the film still strained.", "shortest_distance_across_A": "The shortest distance between an atom of the substrate and one of the film.", "interface_dipole_eV": "How far joining raises the film's levels against the substrate's, from where a common vacuum level puts them."}, "search": ["the learned potential PET-MAD, with D3's dispersion, relaxed 128 placings of 6 pairs of endings, and has a work of separation of 1.97 J/m² for this one", "MgRh₂O₄ ends, before relaxing and in one cell of its face, in RhO₂, Mg₂Rh₂O₄ at 1.6 Å (the cut goes through a plane of Rh₂O₄, and leaves it partly filled, with RhO₂)", "InGaAs₂ ends, before relaxing and in one cell of its face, in GaAs, InAs at 2.1 Å", "InGaAs₂'s indices are on its ordered cell's axes, and its (100) is the (110) face of its parent zincblende"], "other_endings": ["in the same DFT with MgRh₂O₄ ending in RhO₂, Mg₂Rh₂O₄ at 1.5 Å, Rh₂O₄ at 3.0 Å (the cut goes through a plane of Rh₂O₄, and leaves it partly filled, with RhO₂) and InGaAs₂ ending in InAs, GaAs at 2.1 Å, which ranks 0.07 J/m² behind: valence offset +1.10 eV, conduction offset −1.46 eV, dipole +0.03 eV and work of separation 2.26 J/m², with a bare ionisation energy of 6.09 eV for MgRh₂O₄, a bare ionisation energy of 5.02 eV for InGaAs₂ and As–O nearest across (its joined cell's furthest atom, of Rh, moved 1.61 Å; less sure, for next to no gap in the joined cell, states deep in a bare slab's gap, a rearranged joined cell and the start of a reaction or of mixing)", "in the same DFT with InGaAs₂ ending in InAs, GaAs at 2.1 Å, which ranks 0.08 J/m² behind: valence offset +0.93 eV, conduction offset −1.63 eV, dipole −0.29 eV and work of separation 2.07 J/m², with a bare ionisation energy of 5.02 eV for InGaAs₂ and Ga–O nearest across (its joined cell's furthest atom, of O, moved 1.41 Å; less sure, for states deep in a bare slab's gap, a rearranged joined cell and a rearranged bare slab)"], "bonding": "shortest distance across 1.85 Å (As–O, the film's atom first); contacts within 1.17 times their covalent radii and 0.7 Å of both atoms' shortest: As–O 1.9 per nm² at 1.85 Å, Ga–O 5.8 per nm² at 1.90–2.06 Å, Ga–Rh 1.9 per nm² at 2.29 Å, As–Rh 7.8 per nm² at 2.44–2.97 Å", "structure": {"cell_A": [[6.029, 0.0, 0.0], [0.0, 8.526, 0.0], [0.0, 0.0, 60.48]], "symbols": "O Rh O Mg Mg Rh Rh O O O O O O Rh Rh O O Mg Mg Rh Rh O O O O O O Rh Rh O O Mg Mg Rh Rh O O O O O O Rh Rh O O Mg Mg Rh Rh O O O O O O Rh Rh O O Mg Mg Rh Rh O O O O O O Rh Rh O O Mg Mg Rh Rh O O O O O O Rh Rh O O Mg Mg Rh Rh O O O O O O Rh Rh O O Mg Mg Rh Rh O O O O O Rh O In As Ga As In As Ga As In As Ga As In As Ga As In As Ga As In As Ga As In As Ga As In As Ga As In As Ga As In As Ga As In As Ga As In As Ga As", "substrate_atoms": 112, "positions_from_the_learned_potential_A": [[6.02, 0.96, 6.59], [0.0, 7.64, 6.72], [0.0, 5.52, 6.88], [0.0, 2.23, 8.05], [3.02, 8.47, 8.27], [4.5, 5.31, 8.15], [1.54, 5.31, 8.15], [1.4, 7.39, 8.1], [1.58, 3.36, 8.27], [4.63, 7.39, 8.1], [4.45, 3.36, 8.27], [6.03, 5.47, 9.56], [3.02, 5.23, 9.56], [3.02, 3.2, 9.63], [0.0, 7.48, 9.64], [6.03, 1.0, 9.74], [3.02, 1.16, 9.76], [3.02, 6.38, 11.17], [6.03, 4.24, 11.13], [1.5, 1.08, 11.14], [4.53, 1.08, 11.15], [4.41, 3.11, 11.17], [4.64, 7.55, 11.13], [1.62, 3.11, 11.17], [1.39, 7.54, 11.13], [3.01, 1.15, 12.54], [0.0, 0.98, 12.54], [0.0, 7.46, 12.65], [3.01, 3.2, 12.65], [3.01, 5.25, 12.77], [0.0, 5.41, 12.77], [0.0, 2.13, 14.16], [3.01, 0.0, 14.16], [4.52, 5.33, 14.16], [1.51, 5.33, 14.16], [1.39, 7.38, 14.16], [1.62, 3.28, 14.16], [4.64, 7.38, 14.16], [4.41, 3.28, 14.16], [0.0, 5.41, 15.55], [3.01, 5.25, 15.55], [3.01, 3.2, 15.67], [0.0, 7.46, 15.67], [0.0, 0.98, 15.78], [3.01, 1.15, 15.78], [3.01, 6.39, 17.17], [0.0, 4.26, 17.17], [1.51, 1.07, 17.17], [4.52, 1.07, 17.17], [4.41, 3.12, 17.17], [4.64, 7.54, 17.17], [1.62, 3.12, 17.17], [1.39, 7.54, 17.17], [3.01, 1.15, 18.57], [0.0, 0.98, 18.57], [0.0, 7.46, 18.68], [3.01, 3.2, 18.68], [3.01, 5.25, 18.8], [0.0, 5.41, 18.8], [0.0, 2.13, 20.19], [3.01, 0.0, 20.19], [4.52, 5.33, 20.19], [1.51, 5.33, 20.19], [1.39, 7.38, 20.19], [1.62, 3.28, 20.19], [4.64, 7.38, 20.19], [4.41, 3.28, 20.19], [0.0, 5.41, 21.58], [3.01, 5.25, 21.58], [3.01, 3.2, 21.7], [0.0, 7.46, 21.7], [0.0, 0.98, 21.81], [3.01, 1.15, 21.81], [3.01, 6.39, 23.2], [0.0, 4.26, 23.2], [1.51, 1.07, 23.2], [4.52, 1.07, 23.2], [4.41, 3.12, 23.2], [4.64, 7.54, 23.2], [1.62, 3.12, 23.2], [1.39, 7.54, 23.2], [3.01, 1.15, 24.6], [0.0, 0.98, 24.6], [0.0, 7.46, 24.71], [3.01, 3.2, 24.71], [3.01, 5.25, 24.83], [0.0, 5.41, 24.83], [6.02, 2.09, 26.25], [3.03, 8.51, 26.21], [4.52, 5.33, 26.22], [1.51, 5.34, 26.2], [1.41, 7.38, 26.19], [1.57, 3.3, 26.16], [4.7, 7.39, 26.29], [4.37, 3.27, 26.26], [0.02, 5.44, 27.57], [3.02, 5.25, 27.64], [2.91, 3.17, 27.7], [0.11, 7.46, 27.75], [0.06, 0.95, 27.88], [2.96, 1.14, 27.76], [3.31, 6.36, 29.29], [5.75, 4.2, 28.98], [1.54, 1.1, 29.3], [4.54, 1.04, 29.27], [4.3, 2.98, 29.07], [4.88, 7.54, 29.4], [1.34, 3.12, 29.13], [1.63, 7.5, 29.27], [3.06, 1.23, 30.61], [3.67, 3.14, 30.97], [4.5, 5.07, 30.46], [4.07, 1.03, 53.27], [2.71, 7.42, 53.89], [1.5, 7.42, 51.74], [0.13, 1.02, 51.71], [4.49, 1.02, 49.64], [2.88, 7.42, 49.66], [1.49, 7.42, 47.61], [0.13, 1.02, 47.61], [4.5, 1.04, 45.57], [2.91, 7.43, 45.57], [1.49, 7.42, 43.53], [0.13, 1.02, 43.53], [4.5, 1.04, 41.49], [2.91, 7.43, 41.49], [1.49, 7.42, 39.45], [0.13, 1.02, 39.45], [4.5, 1.04, 37.42], [2.91, 7.43, 37.42], [1.57, 7.48, 35.34], [0.1, 1.0, 35.34], [4.3, 0.9, 33.42], [2.68, 7.39, 33.13], [0.35, 7.49, 30.67], [5.99, 1.29, 31.25], [4.07, 5.29, 53.27], [2.71, 3.16, 53.89], [1.5, 3.16, 51.74], [0.13, 5.29, 51.71], [4.49, 5.28, 49.64], [2.88, 3.15, 49.66], [1.49, 3.15, 47.61], [0.13, 5.28, 47.61], [4.5, 5.3, 45.57], [2.91, 3.17, 45.57], [1.49, 3.15, 43.53], [0.13, 5.28, 43.53], [4.5, 5.3, 41.49], [2.91, 3.17, 41.49], [1.49, 3.15, 39.45], [0.13, 5.28, 39.45], [4.5, 5.3, 37.42], [2.91, 3.17, 37.42], [1.42, 3.13, 35.38], [0.23, 5.34, 35.47], [4.28, 5.45, 33.81], [3.0, 3.2, 33.42], [1.37, 3.37, 31.22], [5.87, 5.34, 31.66]], "relaxed_positions_A": [[6.02, 0.96, 6.59], [0.0, 7.64, 6.72], [0.0, 5.52, 6.88], [0.0, 2.23, 8.05], [3.02, 8.47, 8.27], [4.5, 5.31, 8.15], [1.54, 5.31, 8.15], [1.4, 7.39, 8.1], [1.58, 3.36, 8.27], [4.63, 7.39, 8.1], [4.45, 3.36, 8.27], [6.03, 5.47, 9.56], [3.02, 5.23, 9.56], [3.02, 3.2, 9.63], [0.0, 7.48, 9.64], [6.03, 1.0, 9.74], [3.02, 1.16, 9.76], [3.02, 6.38, 11.17], [6.03, 4.24, 11.13], [1.5, 1.08, 11.14], [4.53, 1.08, 11.15], [4.41, 3.11, 11.17], [4.64, 7.55, 11.13], [1.62, 3.11, 11.17], [1.39, 7.54, 11.13], [3.01, 1.15, 12.54], [0.0, 0.98, 12.54], [0.0, 7.46, 12.65], [3.01, 3.2, 12.65], [3.01, 5.25, 12.77], [0.0, 5.41, 12.77], [0.0, 2.13, 14.16], [3.01, 0.0, 14.16], [4.52, 5.33, 14.16], [1.51, 5.33, 14.16], [1.39, 7.38, 14.16], [1.62, 3.28, 14.16], [4.64, 7.38, 14.16], [4.41, 3.28, 14.16], [0.0, 5.41, 15.55], [3.01, 5.25, 15.55], [3.01, 3.2, 15.67], [0.0, 7.46, 15.67], [0.0, 0.98, 15.78], [3.01, 1.15, 15.78], [3.01, 6.39, 17.17], [0.0, 4.26, 17.17], [1.51, 1.07, 17.17], [4.52, 1.07, 17.17], [4.41, 3.12, 17.17], [4.64, 7.54, 17.17], [1.62, 3.12, 17.17], [1.39, 7.54, 17.17], [3.01, 1.15, 18.57], [0.0, 0.98, 18.57], [0.0, 7.46, 18.68], [3.01, 3.2, 18.68], [3.01, 5.25, 18.8], [0.0, 5.41, 18.8], [0.0, 2.13, 20.19], [3.01, 0.0, 20.19], [4.52, 5.33, 20.19], [1.51, 5.33, 20.19], [1.39, 7.38, 20.19], [1.62, 3.28, 20.19], [4.64, 7.38, 20.19], [4.41, 3.28, 20.19], [0.0, 5.41, 21.58], [3.01, 5.25, 21.58], [3.01, 3.2, 21.7], [0.0, 7.46, 21.7], [0.0, 0.98, 21.81], [3.01, 1.15, 21.81], [3.01, 6.39, 23.2], [0.0, 4.26, 23.2], [1.51, 1.07, 23.2], [4.52, 1.07, 23.2], [4.41, 3.12, 23.2], [4.64, 7.54, 23.2], [1.62, 3.12, 23.2], [1.39, 7.54, 23.2], [3.01, 1.15, 24.6], [0.0, 0.98, 24.6], [0.0, 7.46, 24.71], [3.01, 3.2, 24.71], [3.01, 5.25, 24.83], [0.0, 5.41, 24.83], [6.02, 2.1, 26.25], [3.02, 8.51, 26.21], [4.52, 5.33, 26.22], [1.51, 5.34, 26.2], [1.4, 7.38, 26.19], [1.57, 3.3, 26.16], [4.68, 7.39, 26.27], [4.37, 3.27, 26.26], [0.02, 5.44, 27.56], [3.02, 5.25, 27.63], [2.91, 3.18, 27.71], [0.09, 7.46, 27.75], [0.05, 0.94, 27.89], [2.92, 1.14, 27.76], [3.31, 6.35, 29.31], [5.73, 4.22, 28.99], [1.55, 1.08, 29.28], [4.55, 1.05, 29.3], [4.27, 2.99, 29.09], [4.88, 7.53, 29.39], [1.32, 3.11, 29.1], [1.63, 7.48, 29.23], [3.06, 1.21, 30.63], [3.64, 3.13, 31.01], [4.47, 5.07, 30.49], [4.13, 1.02, 53.33], [2.77, 7.42, 53.96], [1.55, 7.41, 51.8], [0.19, 1.02, 51.77], [4.55, 1.02, 49.7], [2.94, 7.41, 49.72], [1.55, 7.41, 47.67], [0.19, 1.02, 47.67], [4.56, 1.04, 45.63], [2.97, 7.43, 45.63], [1.55, 7.41, 43.6], [0.19, 1.02, 43.6], [4.56, 1.04, 41.56], [2.97, 7.43, 41.56], [1.55, 7.41, 39.52], [0.19, 1.02, 39.52], [4.56, 1.04, 37.48], [2.97, 7.43, 37.48], [1.62, 7.47, 35.4], [0.16, 0.99, 35.39], [4.36, 0.9, 33.48], [2.73, 7.38, 33.2], [0.38, 7.5, 30.66], [5.96, 1.31, 31.27], [4.13, 5.29, 53.33], [2.77, 3.16, 53.96], [1.55, 3.15, 51.8], [0.19, 5.28, 51.77], [4.55, 5.28, 49.7], [2.94, 3.15, 49.72], [1.55, 3.15, 47.67], [0.19, 5.28, 47.67], [4.56, 5.3, 45.63], [2.97, 3.17, 45.63], [1.55, 3.15, 43.6], [0.19, 5.28, 43.6], [4.56, 5.3, 41.56], [2.97, 3.17, 41.56], [1.55, 3.15, 39.52], [0.19, 5.28, 39.52], [4.56, 5.3, 37.48], [2.97, 3.17, 37.48], [1.5, 3.12, 35.4], [0.29, 5.33, 35.54], [4.36, 5.45, 33.86], [3.09, 3.2, 33.47], [1.37, 3.4, 31.13], [5.88, 5.37, 31.65]], "largest_force_eV_per_A": 0.04}, "notes_on_the_results": {"warnings": ["Alone, the slab of MgRh₂O₄ has states deep in its gap, as a face that isn't fully reconstructed does. Its bare levels, the dipole and the work may therefore be far from a real surface's, and so may the line-up where the crystals hardly bond.", "The joined cell has rearranged, moving an atom of O in MgRh₂O₄ by 1.5 Å and an atom of Ga in InGaAs₂ by 1.4 Å, and another search could end elsewhere.", "Alone, the slab of MgRh₂O₄ has rearranged, moving an atom of O by 1.3 Å. Its bare levels are that slab's, and the work is measured against it."]}, "run_times": ["structure search with the learned potential PET-MAD and D3 (160 atoms): 555 s on 16 vCPUs (Intel Xeon).", "r²SCAN+rVV10 potentials and edges of a bulk crystal in our DFT code, 2 runs (4 to 14 atoms): 6 s each on 16 vCPUs (AMD EPYC).", "HSE06 band edges of a bulk crystal in our DFT code, 2 runs (4 to 14 atoms): 7 to 12 s each on 16 vCPUs (AMD EPYC).", "r²SCAN+rVV10 relaxation of a slab in our DFT code, 7 runs (48 to 160 atoms): 37 to 958 s each on 16 vCPUs (AMD EPYC, Intel Xeon).", "r²SCAN+rVV10 single point of a slab in our DFT code, 7 runs (48 to 160 atoms): 53 to 395 s each on 16 vCPUs (AMD EPYC, Intel Xeon)."]}